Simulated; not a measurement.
{"material": "P6₃mc CdSe(10-10) on P2₁/c ZrO₂(11-1)", "family": "junctions of semiconductors and insulators", "design": {"substrate": "ZrO2", "film": "CdSe", "fit": 1}, "method": "One abrupt interface between two stoichiometric slabs in vacuum, at 0 K, with the film strained to the substrate. Indices are on the axes of each space group's standard setting. Each crystal was relaxed beforehand in r²SCAN+rVV10 in VASP. The learned potential PET-MAD ranked its faces and endings, and with D3 chose the arrangement, and but for magnetic metals and some other magnets set the film's thinning and inner displacements and each slab's far face, which DFT holds as they are. r²SCAN+rVV10 in our DFT code (PAW, 480 eV, dipole correction) relaxed up to 6 Å on each side of the interface, and the same atoms of each slab alone, for up to three pairs of endings. The values are those of the pair with the highest work of separation less the cost of its two cuts, which is the potential's less what the bare slabs gain in DFT. Band edges are those of the unstrained bulk crystals in HSE06, plus any spin–orbit shift from r²SCAN in VASP, lined up by the atoms' potentials in each slab's middle, and followed to the interface along any field there.", "check_against_measurements": {"summary": "The valence offsets were compared with published measurements on 103 pairs, whatever face was measured, and the conduction offsets on 40, many of them derived from measured gaps. They were 0.91 and 0.93 eV off (root mean square). Half of the valence offsets were within 0.38 eV, but 19 missed by over 1 eV, and the worst by 3.9 eV. Sorted afterwards, those with a face that is said to be made neutral by a partly filled plane, or with a warning of a field, did no better than predicting no change, and those with a gap of over 6 eV were about 1.2 eV off. The work and the dipole are unchecked. About a fifth of the library was added after this comparison: most of its magnets, ordered alloys and semimetals, every crystal of over 24 atoms, and those with Pr, Nd or a noble gas.", "properties": {"valence offset": {"bar": "missed, with a mean error in a change of 0.92 eV, against a bar of 0.35 and 1.76 for predicting no change", "least_change_taken_as_resolved": "0.95 eV"}, "conduction offset": {"bar": "missed, with a mean error in a change of 0.70 eV, against a bar of 0.35 and 1.42 for predicting no change", "least_change_taken_as_resolved": "0.95 eV"}}}, "warnings": ["Nothing tests how far the two crystals would react in time, or whether this interface could be grown. Other faces, endings or oxygen contents can give very different values."], "substrate": {"formula": "ZrO2", "space_group": "P2_1/c", "lattice_lengths_A": [5.141, 5.22, 5.318], "face": "(11-1)", "cells_in_the_ending": 1, "outer_planes_before_relaxing": "O, O₂ at 0.5 Å, Zr₂O at 1.0 Å, Zr₂O at 1.4 Å", "on_the_relaxed_bare_face": "each element's outermost atom lies at a depth of 0.0 Å for O and 0.9 Å for Zr", "hse06_gap_eV": 5.2, "r2scan_rvv10_gap_without_spin_orbit_coupling_eV": 4.13, "spin_orbit_coupling_included": true, "bare_ionisation_energy_eV": 7.84, "bare_electron_affinity_eV": 2.64}, "film": {"formula": "CdSe", "space_group": "P6_3mc", "lattice_lengths_A": [4.328, 4.328, 7.049], "face": "(10-10)", "cells_in_the_ending": 1, "outer_planes_before_relaxing": "CdSe, CdSe at 1.2 Å", "on_the_relaxed_bare_face": "each element's outermost atom lies at a depth of 0.0 Å for Se and 0.9 Å for Cd", "note": "The lattice lengths are the unstrained crystal's, and the bare levels the strained film's.", "hse06_gap_eV": 1.46, "r2scan_rvv10_gap_without_spin_orbit_coupling_eV": 1.08, "spin_orbit_coupling_included": true, "bare_ionisation_energy_eV": 6.2, "bare_electron_affinity_eV": 4.75}, "fit": "3 cells of CdSe(10-10) on 2 of ZrO₂(11-1), with [0001] along [101], in 89.0 Å² and 216 atoms; the film is strained by +1.4% and −4.1% in the plane and +1.4% along its normal", "values": {"valence_offset_eV": 2.32, "conduction_offset_eV": -1.42, "work_of_separation_J_per_m2": 0.67, "shortest_distance_across_A": 2.36, "interface_dipole_eV": 0.69, "alignment": "straddling (type I), with the lower conduction edge in CdSe and the higher valence edge in CdSe"}, "standard_errors": {}, "definitions": {"valence_offset_eV": "The film's valence edge less the substrate's.", "conduction_offset_eV": "The film's conduction edge less the substrate's.", "work_of_separation_J_per_m2": "The energy to part the interface into two relaxed slabs, with the film still strained.", "shortest_distance_across_A": "The shortest distance between an atom of the substrate and one of the film.", "interface_dipole_eV": "How far joining raises the film's levels against the substrate's, from where a common vacuum level puts them."}, "search": ["the learned potential PET-MAD, with D3's dispersion, relaxed 32 placings, and has a work of separation of 0.68 J/m² for this one", "ZrO₂ ends, before relaxing and in one cell of its face, in O, O₂ at 0.5 Å, Zr₂O at 1.0 Å, Zr₂O at 1.4 Å", "CdSe ends, before relaxing and in one cell of its face, in CdSe, CdSe at 1.2 Å"], "other_endings": [], "bonding": "shortest distance across 2.36 Å (Cd–O, the film's atom first); contacts within 1.17 times their covalent radii and 0.7 Å of both atoms' shortest: Cd–O 3.4 per nm² at 2.36–2.37 Å, Se–Zr 3.4 per nm² at 2.79–3.11 Å", "structure": {"cell_A": [[6.774, 0.0, 0.0], [-0.273, 13.133, 0.0], [0.0, 0.0, 53.76]], "symbols": "O O O Zr O Zr Zr O Zr O O O O O O Zr O Zr Zr O Zr O O O O O O Zr O Zr Zr O Zr O O O O O O Zr O Zr Zr O Zr O O O O O O Zr O Zr Zr O Zr O O O O O O Zr O Zr Zr O Zr O O O O O O Zr O Zr Zr O Zr O O O O O O Zr O Zr Zr O Zr O O O O O O Zr O Zr Zr O Zr O O O O O O Zr O Zr Zr O Zr O O O O O O Zr O Zr Zr O Zr O O O O O O Zr O Zr Zr O Zr O O O Cd Se Cd Se Cd Se Cd Se Cd Se Cd Se Cd Se Cd Se Cd Se Cd Se Cd Se Cd Se Cd Se Cd Se Cd Se Cd Se Cd Se Cd Se Cd Se Cd Se Cd Se Cd Se Cd Se Cd Se Cd Se Cd Se Cd Se Cd Se Cd Se Cd Se Cd Se Cd Se Cd Se Cd Se Cd Se Cd Se", "substrate_atoms": 144, "positions_from_the_learned_potential_A": [[4.4, 2.14, 6.72], [1.41, 1.27, 7.17], [6.15, 4.51, 7.26], [6.16, 2.23, 7.61], [6.01, 0.11, 7.65], [4.51, 5.89, 7.89], [1.16, 5.18, 8.17], [3.12, 4.3, 7.87], [3.01, 2.24, 8.15], [3.23, 0.07, 8.68], [1.01, 3.2, 8.87], [4.98, 2.36, 9.22], [4.26, 6.18, 9.86], [1.47, 5.46, 10.25], [2.77, 2.03, 10.44], [6.24, 6.39, 10.79], [6.05, 4.34, 10.94], [1.25, 3.4, 11.03], [4.73, 2.78, 11.21], [6.7, 1.85, 11.34], [2.96, 6.4, 11.48], [3.22, 4.19, 11.8], [4.5, 0.75, 11.99], [4.93, 6.53, 12.37], [1.03, 3.82, 13.05], [4.98, 3.03, 13.43], [2.74, 6.17, 13.62], [2.99, 3.96, 13.95], [2.79, 1.92, 14.1], [4.75, 1.02, 14.21], [1.48, 0.35, 14.37], [-0.09, 6.01, 14.48], [6.49, 3.98, 14.63], [-0.03, 1.76, 14.96], [4.5, 4.9, 15.15], [1.68, 4.11, 15.53], [4.55, 1.4, 16.22], [1.73, 0.62, 16.59], [6.26, 3.75, 16.78], [6.51, 1.54, 17.12], [2.79, 6.07, 17.27], [4.75, 5.17, 17.38], [1.48, 4.5, 17.54], [3.44, 3.6, 17.64], [3.24, 1.56, 17.8], [-0.03, 5.91, 18.13], [1.25, 2.48, 18.32], [5.2, 1.7, 18.7], [4.55, 5.55, 19.38], [1.72, 4.8, 19.77], [3.0, 1.33, 19.95], [6.51, 5.69, 20.28], [6.29, 3.66, 20.36], [1.49, 2.76, 20.51], [4.98, 2.1, 20.71], [0.2, 1.2, 20.84], [3.25, 5.69, 20.97], [3.47, 3.49, 21.29], [4.76, 0.06, 21.48], [5.24, 5.87, 21.94], [1.2, 3.38, 22.47], [5.27, 2.28, 22.86], [3.0, 5.46, 23.1], [3.24, 3.28, 23.5], [3.0, 1.24, 23.38], [5.01, 0.35, 23.62], [4.94, 6.24, 23.95], [0.28, 5.49, 24.44], [0.05, 3.3, 24.07], [0.15, 1.08, 24.53], [4.9, 4.19, 24.41], [1.86, 3.27, 24.97], [0.88, 8.71, 6.72], [4.66, 7.84, 7.17], [2.62, 11.07, 7.26], [2.64, 8.8, 7.61], [2.48, 6.68, 7.65], [0.99, 12.46, 7.89], [4.41, 11.75, 8.17], [6.37, 10.86, 7.87], [6.26, 8.8, 8.15], [6.48, 6.64, 8.68], [4.26, 9.76, 8.87], [1.45, 8.93, 9.22], [0.74, 12.74, 9.86], [4.72, 12.02, 10.25], [6.02, 8.6, 10.44], [2.72, 12.96, 10.79], [2.53, 10.91, 10.94], [4.5, 9.97, 11.03], [1.21, 9.34, 11.21], [3.17, 8.42, 11.34], [6.21, 12.96, 11.48], [6.47, 10.76, 11.8], [0.97, 7.32, 11.99], [1.4, 13.1, 12.37], [4.28, 10.39, 13.05], [1.46, 9.6, 13.43], [5.99, 12.74, 13.62], [6.24, 10.52, 13.95], [6.04, 8.49, 14.1], [1.23, 7.58, 14.21], [4.73, 6.92, 14.37], [3.16, 12.58, 14.48], [2.96, 10.54, 14.63], [3.22, 8.33, 14.96], [0.97, 11.47, 15.15], [4.93, 10.68, 15.53], [1.03, 7.97, 16.22], [4.98, 7.18, 16.59], [2.74, 10.32, 16.78], [2.99, 8.1, 17.12], [6.04, 12.64, 17.27], [1.23, 11.73, 17.38], [4.73, 11.07, 17.54], [-0.09, 10.16, 17.64], [6.49, 8.13, 17.8], [3.22, 12.48, 18.13], [4.5, 9.05, 18.32], [1.68, 8.26, 18.7], [1.03, 12.12, 19.38], [4.96, 11.34, 19.75], [6.26, 7.89, 19.96], [2.99, 12.25, 20.25], [2.79, 10.22, 20.39], [4.74, 9.31, 20.55], [1.47, 8.68, 20.7], [3.43, 7.74, 20.82], [6.47, 12.28, 20.93], [-0.06, 10.07, 21.25], [1.25, 6.63, 21.53], [1.66, 12.36, 21.84], [4.53, 9.74, 22.55], [1.7, 8.95, 22.88], [6.23, 12.1, 23.05], [6.5, 9.85, 23.43], [6.37, 7.79, 23.77], [1.56, 6.95, 23.58], [1.45, 12.78, 23.77], [3.43, 11.98, 24.03], [3.34, 9.88, 24.26], [3.4, 7.69, 24.34], [1.24, 10.84, 24.55], [5.28, 10.04, 25.02], [4.71, 1.2, 46.18], [0.3, 1.2, 47.04], [0.77, 3.4, 45.67], [3.45, 3.37, 45.5], [4.04, 12.14, 42.96], [-0.1, 12.12, 43.07], [0.82, 1.19, 41.76], [3.46, 1.18, 41.76], [4.21, 1.2, 39.23], [0.07, 1.18, 39.23], [0.78, 3.38, 37.96], [3.41, 3.37, 37.96], [3.98, 12.14, 35.43], [-0.16, 12.12, 35.43], [0.82, 1.19, 34.17], [3.46, 1.18, 34.16], [4.21, 1.2, 31.63], [0.07, 1.18, 31.63], [0.8, 3.38, 30.39], [3.42, 3.36, 30.33], [3.96, 12.09, 27.89], [-0.18, 12.38, 27.88], [1.15, 1.39, 26.64], [3.76, 1.07, 26.43], [4.53, 9.96, 46.18], [0.12, 9.96, 47.04], [0.59, 12.16, 45.67], [3.27, 12.12, 45.5], [4.13, 7.77, 42.96], [-0.01, 7.74, 43.07], [0.64, 9.95, 41.76], [3.27, 9.94, 41.76], [4.03, 9.95, 39.23], [-0.11, 9.93, 39.23], [0.59, 12.13, 37.96], [3.23, 12.13, 37.96], [4.07, 7.76, 35.43], [-0.07, 7.74, 35.43], [0.64, 9.95, 34.17], [3.27, 9.94, 34.16], [4.03, 9.95, 31.63], [-0.11, 9.93, 31.63], [0.6, 12.13, 30.37], [3.22, 12.13, 30.43], [4.0, 7.79, 28.01], [-0.15, 7.74, 27.77], [0.17, 10.12, 26.65], [2.87, 9.9, 27.01], [4.62, 5.58, 46.18], [0.21, 5.58, 47.04], [0.68, 7.78, 45.67], [3.36, 7.75, 45.5], [4.22, 3.39, 42.96], [0.08, 3.37, 43.07], [0.73, 5.57, 41.76], [3.36, 5.56, 41.76], [4.12, 5.57, 39.23], [-0.02, 5.56, 39.23], [0.69, 7.76, 37.96], [3.32, 7.75, 37.96], [4.16, 3.39, 35.43], [0.02, 3.37, 35.43], [0.73, 5.57, 34.17], [3.36, 5.56, 34.16], [4.12, 5.57, 31.63], [-0.02, 5.56, 31.63], [0.61, 7.76, 30.29], [3.23, 7.74, 30.51], [4.09, 3.37, 27.75], [-0.01, 3.39, 27.84], [0.91, 5.54, 26.71], [3.49, 5.66, 26.64]], "relaxed_positions_A": [[4.4, 2.14, 6.72], [1.41, 1.27, 7.17], [6.15, 4.51, 7.26], [6.16, 2.23, 7.61], [6.01, 0.11, 7.65], [4.51, 5.89, 7.89], [1.16, 5.18, 8.17], [3.12, 4.3, 7.87], [3.01, 2.24, 8.15], [3.23, 0.07, 8.68], [1.01, 3.2, 8.87], [4.98, 2.36, 9.22], [4.26, 6.18, 9.86], [1.47, 5.46, 10.25], [2.77, 2.03, 10.44], [6.24, 6.39, 10.79], [6.05, 4.34, 10.94], [1.25, 3.4, 11.03], [4.73, 2.78, 11.21], [6.7, 1.85, 11.34], [2.96, 6.4, 11.48], [3.22, 4.19, 11.8], [4.5, 0.75, 11.99], [4.93, 6.53, 12.37], [1.03, 3.82, 13.05], [4.98, 3.03, 13.43], [2.74, 6.17, 13.62], [2.99, 3.96, 13.95], [2.79, 1.92, 14.1], [4.75, 1.02, 14.21], [1.48, 0.35, 14.37], [-0.09, 6.01, 14.48], [6.49, 3.98, 14.63], [-0.03, 1.76, 14.96], [4.5, 4.9, 15.15], [1.68, 4.11, 15.53], [4.55, 1.4, 16.22], [1.73, 0.62, 16.59], [6.26, 3.75, 16.78], [6.51, 1.54, 17.12], [2.79, 6.07, 17.27], [4.75, 5.17, 17.38], [1.48, 4.5, 17.54], [3.44, 3.6, 17.64], [3.24, 1.56, 17.8], [-0.03, 5.91, 18.13], [1.25, 2.48, 18.32], [5.2, 1.7, 18.7], [4.55, 5.55, 19.38], [1.72, 4.79, 19.76], [3.0, 1.33, 19.94], [6.5, 5.68, 20.29], [6.28, 3.65, 20.36], [1.49, 2.75, 20.52], [4.98, 2.1, 20.72], [0.2, 1.19, 20.84], [3.25, 5.69, 20.98], [3.47, 3.49, 21.3], [4.76, 0.05, 21.48], [5.24, 5.87, 21.95], [1.2, 3.39, 22.47], [5.28, 2.27, 22.86], [2.99, 5.46, 23.11], [3.22, 3.28, 23.51], [3.0, 1.23, 23.36], [5.02, 0.34, 23.64], [4.93, 6.23, 23.96], [0.27, 5.48, 24.44], [0.03, 3.3, 24.06], [0.15, 1.08, 24.53], [4.89, 4.18, 24.4], [1.84, 3.26, 24.97], [0.88, 8.71, 6.72], [4.66, 7.84, 7.17], [2.62, 11.07, 7.26], [2.64, 8.8, 7.61], [2.48, 6.68, 7.65], [0.99, 12.46, 7.89], [4.41, 11.75, 8.17], [6.37, 10.86, 7.87], [6.26, 8.8, 8.15], [6.48, 6.64, 8.68], [4.26, 9.76, 8.87], [1.45, 8.93, 9.22], [0.74, 12.74, 9.86], [4.72, 12.02, 10.25], [6.02, 8.6, 10.44], [2.72, 12.96, 10.79], [2.53, 10.91, 10.94], [4.5, 9.97, 11.03], [1.21, 9.34, 11.21], [3.17, 8.42, 11.34], [6.21, 12.96, 11.48], [6.47, 10.76, 11.8], [0.97, 7.32, 11.99], [1.4, 13.1, 12.37], [4.28, 10.39, 13.05], [1.46, 9.6, 13.43], [5.99, 12.74, 13.62], [6.24, 10.52, 13.95], [6.04, 8.49, 14.1], [1.23, 7.58, 14.21], [4.73, 6.92, 14.37], [3.16, 12.58, 14.48], [2.96, 10.54, 14.63], [3.22, 8.33, 14.96], [0.97, 11.47, 15.15], [4.93, 10.68, 15.53], [1.03, 7.97, 16.22], [4.98, 7.18, 16.59], [2.74, 10.32, 16.78], [2.99, 8.1, 17.12], [6.04, 12.64, 17.27], [1.23, 11.73, 17.38], [4.73, 11.07, 17.54], [-0.09, 10.16, 17.64], [6.49, 8.13, 17.8], [3.22, 12.48, 18.13], [4.5, 9.05, 18.32], [1.68, 8.26, 18.7], [1.03, 12.12, 19.38], [4.96, 11.34, 19.74], [6.26, 7.89, 19.96], [2.99, 12.25, 20.26], [2.78, 10.21, 20.39], [4.74, 9.31, 20.55], [1.47, 8.68, 20.71], [3.43, 7.73, 20.82], [6.46, 12.27, 20.93], [-0.06, 10.07, 21.24], [1.24, 6.63, 21.54], [1.66, 12.35, 21.84], [4.53, 9.74, 22.54], [1.69, 8.94, 22.88], [6.24, 12.1, 23.06], [6.5, 9.85, 23.43], [6.36, 7.79, 23.78], [1.56, 6.94, 23.59], [1.44, 12.78, 23.77], [3.43, 11.98, 24.02], [3.34, 9.88, 24.26], [3.4, 7.71, 24.32], [1.25, 10.84, 24.55], [5.28, 10.05, 25.01], [4.7, 1.21, 46.19], [0.29, 1.21, 47.05], [0.76, 3.41, 45.68], [3.44, 3.38, 45.51], [4.03, 12.15, 42.97], [-0.12, 12.13, 43.08], [0.81, 1.2, 41.78], [3.44, 1.19, 41.77], [4.2, 1.21, 39.24], [0.06, 1.19, 39.24], [0.76, 3.39, 37.98], [3.4, 3.38, 37.97], [3.97, 12.15, 35.44], [-0.17, 12.13, 35.44], [0.81, 1.2, 34.18], [3.44, 1.19, 34.17], [4.2, 1.21, 31.64], [0.06, 1.19, 31.64], [0.8, 3.39, 30.42], [3.43, 3.37, 30.32], [3.96, 12.12, 27.89], [-0.17, 12.4, 27.87], [1.18, 1.41, 26.64], [3.78, 1.09, 26.39], [4.52, 9.97, 46.19], [0.11, 9.96, 47.05], [0.57, 12.17, 45.68], [3.26, 12.13, 45.51], [4.12, 7.78, 42.97], [-0.03, 7.75, 43.08], [0.63, 9.95, 41.78], [3.26, 9.95, 41.77], [4.01, 9.96, 39.24], [-0.13, 9.94, 39.24], [0.58, 12.14, 37.98], [3.22, 12.14, 37.97], [4.06, 7.77, 35.44], [-0.08, 7.75, 35.44], [0.63, 9.95, 34.18], [3.26, 9.95, 34.17], [4.01, 9.96, 31.64], [-0.13, 9.94, 31.64], [0.59, 12.14, 30.38], [3.22, 12.14, 30.42], [3.99, 7.79, 28.01], [-0.15, 7.74, 27.78], [0.18, 10.13, 26.67], [2.88, 9.91, 27.01], [4.61, 5.59, 46.19], [0.2, 5.59, 47.05], [0.66, 7.79, 45.68], [3.35, 7.76, 45.51], [4.21, 3.4, 42.97], [0.07, 3.37, 43.08], [0.72, 5.58, 41.78], [3.35, 5.57, 41.77], [4.1, 5.58, 39.24], [-0.03, 5.56, 39.24], [0.67, 7.77, 37.98], [3.31, 7.76, 37.97], [4.15, 3.39, 35.44], [0.01, 3.38, 35.44], [0.72, 5.58, 34.18], [3.35, 5.57, 34.17], [4.1, 5.58, 31.64], [-0.03, 5.56, 31.64], [0.61, 7.77, 30.32], [3.24, 7.75, 30.5], [4.1, 3.38, 27.74], [-0.0, 3.4, 27.86], [0.9, 5.54, 26.72], [3.49, 5.66, 26.62]], "largest_force_eV_per_A": 0.043}, "run_times": ["structure search with the learned potential PET-MAD and D3 (216 atoms): 436 s on 16 vCPUs (AMD EPYC).", "r²SCAN+rVV10 potentials and edges of a bulk crystal in our DFT code, 2 runs (4 to 12 atoms): 6 s each on 16 vCPUs (AMD EPYC).", "HSE06 band edges of a bulk crystal in our DFT code, 2 runs (4 to 12 atoms): 7 to 26 s each on 16 vCPUs (AMD EPYC, Intel Xeon).", "r²SCAN+rVV10 relaxation of a slab in our DFT code, 3 runs (72 to 216 atoms): 106 to 1,965 s each on 16 vCPUs (AMD EPYC).", "r²SCAN+rVV10 single point of a slab in our DFT code, 3 runs (72 to 216 atoms): 96 to 502 s each on 16 vCPUs (AMD EPYC)."]}